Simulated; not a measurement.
{"material": "F-43m LiAlSi(100) on Fm-3m SrO(100)", "family": "junctions of semiconductors and insulators", "design": {"substrate": "SrO", "film": "LiAlSi", "fit": 1}, "method": "One abrupt interface between two stoichiometric slabs in vacuum, at 0 K, with the film strained to the substrate. Indices are on the axes of each space group's standard setting. Each crystal was relaxed beforehand in r²SCAN+rVV10 in VASP. The learned potential PET-MAD ranked its faces and endings, and with D3 chose the arrangement, and but for magnetic metals and some other magnets set the film's thinning and inner displacements and each slab's far face, which DFT holds as they are. r²SCAN+rVV10 in our DFT code (PAW, 480 eV, dipole correction) relaxed up to 6 Å on each side of the interface, and the same atoms of each slab alone, for up to three pairs of endings. The values are those of the pair with the highest work of separation less the cost of its two cuts, which is the potential's less what the bare slabs gain in DFT. Band edges are those of the unstrained bulk crystals in HSE06, plus any spin–orbit shift from r²SCAN in VASP, lined up by the atoms' potentials in each slab's middle, and followed to the interface along any field there.", "check_against_measurements": {"summary": "The valence offsets were compared with published measurements on 103 pairs, whatever face was measured, and the conduction offsets on 40, many of them derived from measured gaps. They were 0.91 and 0.93 eV off (root mean square). Half of the valence offsets were within 0.38 eV, but 19 missed by over 1 eV, and the worst by 3.9 eV. Sorted afterwards, those with a face that is said to be made neutral by a partly filled plane, or with a warning of a field, did no better than predicting no change, and those with a gap of over 6 eV were about 1.2 eV off. The work and the dipole are unchecked. About a fifth of the library was added after this comparison: most of its magnets, ordered alloys and semimetals, every crystal of over 24 atoms, and those with Pr, Nd or a noble gas.", "properties": {"valence offset": {"bar": "missed, with a mean error in a change of 0.92 eV, against a bar of 0.35 and 1.76 for predicting no change", "least_change_taken_as_resolved": "0.95 eV"}, "conduction offset": {"bar": "missed, with a mean error in a change of 0.70 eV, against a bar of 0.35 and 1.42 for predicting no change", "least_change_taken_as_resolved": "0.95 eV"}}}, "warnings": ["Nothing tests how far the two crystals would react in time, or whether this interface could be grown. Other faces, endings or oxygen contents can give very different values."], "caution": "Some of these results are doubtful; see the notes after them.", "substrate": {"formula": "SrO", "space_group": "Fm-3m", "lattice_lengths_A": [5.149, 5.149, 5.149], "face": "(100)", "cells_in_the_ending": 1, "outer_planes_before_relaxing": "SrO, SrO at 2.6 Å", "on_the_relaxed_bare_face": "each element's outermost atom lies at a depth of 0.0 Å for Sr and 0.1 Å for O", "hse06_gap_eV": 4.77, "r2scan_rvv10_gap_without_spin_orbit_coupling_eV": 3.75, "spin_orbit_coupling_included": true, "bare_ionisation_energy_eV": 4.81, "bare_electron_affinity_eV": 0.04}, "film": {"formula": "LiAlSi", "space_group": "F-43m", "lattice_lengths_A": [5.909, 5.909, 5.909], "face": "(100)", "cells_in_the_ending": 2, "outer_planes_before_relaxing": "LiAl, Si₂ at 1.5 Å, Li₂Al₂ at 3.0 Å", "on_the_relaxed_bare_face": "each element's outermost atom lies at a depth of 0.0 Å for Li, 0.4 Å for Al and 0.6 Å for Si", "note": "The lattice lengths are the unstrained crystal's, and the bare levels the strained film's.", "hse06_gap_eV": 0.46, "r2scan_rvv10_gap_without_spin_orbit_coupling_eV": 0.27, "spin_orbit_coupling_included": false, "bare_ionisation_energy_eV": 3.81, "bare_electron_affinity_eV": 3.35}, "fit": "4 cells of LiAlSi(100) on 5 of SrO(100), with [01-1] along [01-3], in 66.3 Å² and 166 atoms; the film is strained by −2.6% and −2.6% in the plane and +1.4% along its normal", "values": {"valence_offset_eV": 3.76, "conduction_offset_eV": -0.55, "work_of_separation_J_per_m2": 1.35, "shortest_distance_across_A": 1.86, "interface_dipole_eV": 2.76, "alignment": "straddling (type I), with the lower conduction edge in LiAlSi and the higher valence edge in LiAlSi"}, "standard_errors": {}, "definitions": {"valence_offset_eV": "The film's valence edge less the substrate's.", "conduction_offset_eV": "The film's conduction edge less the substrate's.", "work_of_separation_J_per_m2": "The energy to part the interface into two relaxed slabs, with the film still strained.", "shortest_distance_across_A": "The shortest distance between an atom of the substrate and one of the film.", "interface_dipole_eV": "How far joining raises the film's levels against the substrate's, from where a common vacuum level puts them."}, "search": ["the learned potential PET-MAD, with D3's dispersion, relaxed 30 placings of 2 pairs of endings, and has a work of separation of 1.46 J/m² for this one", "SrO ends, before relaxing and in one cell of its face, in SrO, SrO at 2.6 Å", "LiAlSi(100) is made neutral by a partly filled outer plane, and ends, before relaxing and in 2 cells of its face, in LiAl, Si₂ at 1.5 Å, Li₂Al₂ at 3.0 Å"], "other_endings": ["in the same DFT with LiAlSi ending in Si, Li₂Al₂ at 1.5 Å, Si₂ at 3.0 Å, which ranks 0.70 J/m² behind: valence offset +2.35 eV, conduction offset −1.96 eV, dipole +2.53 eV and work of separation 0.77 J/m², with a bare ionisation energy of 4.99 eV for LiAlSi and Si–O nearest across (its joined cell's furthest atom, of Li, moved 0.85 Å; less sure, for next to no gap in the joined cell and states deep in a bare slab's gap)"], "bonding": "shortest distance across 1.86 Å (Li–O, the film's atom first); contacts within 1.17 times their covalent radii and 0.7 Å of both atoms' shortest: Li–O 3.0 per nm² at 1.86–1.94 Å, Al–O 3.0 per nm² at 1.87 Å, Si–Sr 6.0 per nm² at 3.04–3.26 Å", "structure": {"cell_A": [[3.641, 7.282, 0.0], [-7.282, 3.641, 0.0], [0.0, 0.0, 53.76]], "symbols": "Sr O Sr O Sr O Sr O Sr O Sr O Sr O Sr O Sr O Sr O Sr O Sr O Sr O Sr O Sr O Sr O Sr O Sr O Sr O Sr O Sr O Sr O Sr O Sr O Sr O Sr O Sr O Sr O Sr O Sr O Sr O Sr O Sr O Sr O Sr O Li Al Si Si Li Al Li Al Si Si Li Al Li Al Si Si Li Al Li Al Si Si Li Al Li Al Si Si Li Al Li Al Si Si Li Al Li Al Si Si Li Al Li Al Si Si Li Al Li Al Si Si Li Al Li Al Si Si Li Al Li Al Si Si Li Al Li Al Si Si Li Al Li Al Si Si Li Al Li Al Si Si Li Al Li Al Si Si Li Al Li Al Si Si Li Al", "substrate_atoms": 70, "positions_from_the_learned_potential_A": [[-3.64, 3.64, 6.76], [-1.82, 5.46, 6.83], [-1.82, 5.46, 9.31], [-3.64, 3.64, 9.31], [-3.64, 3.64, 11.89], [-1.82, 5.46, 11.89], [-1.82, 5.46, 14.46], [-3.64, 3.64, 14.46], [-3.64, 3.64, 17.04], [-1.82, 5.46, 17.04], [-1.78, 5.48, 19.65], [-3.63, 3.61, 19.59], [-3.58, 3.64, 22.04], [-1.77, 5.37, 22.24], [-3.64, 7.28, 6.76], [-1.82, 9.1, 6.83], [-1.82, 9.1, 9.31], [-3.64, 7.28, 9.31], [-3.64, 7.28, 11.89], [-1.82, 9.1, 11.89], [-1.82, 9.1, 14.46], [-3.64, 7.28, 14.46], [-3.64, 7.28, 17.04], [-1.82, 9.1, 17.04], [-1.83, 9.09, 19.6], [-3.58, 7.29, 19.69], [-3.67, 7.35, 22.31], [-1.94, 9.29, 22.42], [3.64, 7.28, 6.76], [-5.46, 5.46, 6.83], [-5.46, 5.46, 9.31], [-0.0, 0.0, 9.31], [0.0, 0.0, 11.89], [-5.46, 5.46, 11.89], [-5.46, 5.46, 14.46], [0.0, 0.0, 14.46], [0.0, 0.0, 17.04], [-5.46, 5.46, 17.04], [-5.44, 5.48, 19.59], [-0.0, 0.02, 19.62], [3.52, 7.32, 22.1], [-5.34, 5.44, 22.09], [-0.0, 3.64, 6.76], [1.82, 5.46, 6.83], [1.82, 5.46, 9.31], [-0.0, 3.64, 9.31], [-0.0, 3.64, 11.89], [1.82, 5.46, 11.89], [1.82, 5.46, 14.46], [-0.0, 3.64, 14.46], [-0.0, 3.64, 17.04], [1.82, 5.46, 17.04], [1.81, 5.44, 19.56], [-0.03, 3.58, 19.66], [0.15, 3.64, 22.27], [1.8, 5.4, 21.92], [-0.0, 7.28, 6.76], [-1.82, 1.82, 6.83], [-1.82, 1.82, 9.31], [-0.0, 7.28, 9.31], [-0.0, 7.28, 11.89], [-1.82, 1.82, 11.89], [-1.82, 1.82, 14.46], [-0.0, 7.28, 14.46], [-0.0, 7.28, 17.04], [-1.82, 1.82, 17.04], [-1.83, 1.81, 19.55], [-0.02, 7.33, 19.71], [0.04, 7.1, 22.41], [-1.89, 1.8, 22.46], [-1.6, 7.79, 47.0], [1.62, 6.08, 46.58], [-4.23, 6.76, 46.35], [-0.6, 4.94, 46.42], [-1.54, 3.18, 44.77], [-2.39, 5.92, 44.75], [0.28, 6.81, 44.55], [-4.27, 2.2, 44.76], [-1.55, 7.73, 43.17], [-3.31, 4.06, 43.2], [1.22, 4.07, 41.72], [0.3, 6.8, 41.72], [-2.43, 5.89, 41.72], [-1.52, 3.16, 41.72], [-4.25, 6.8, 40.22], [-0.61, 4.98, 40.22], [-3.34, 8.62, 38.72], [-2.43, 5.89, 38.72], [0.3, 6.8, 38.72], [-4.25, 2.25, 38.72], [-1.52, 7.71, 37.23], [-3.34, 4.07, 37.23], [-4.25, 2.25, 35.73], [0.3, 6.8, 35.73], [-2.43, 5.89, 35.73], [-1.52, 3.16, 35.73], [-4.25, 6.8, 34.23], [-0.61, 4.98, 34.23], [-1.52, 3.16, 32.73], [-2.43, 5.89, 32.73], [0.3, 6.8, 32.73], [1.22, 4.07, 32.73], [-1.52, 7.71, 31.24], [-3.34, 4.07, 31.24], [-4.25, 2.25, 29.74], [0.3, 6.8, 29.74], [-2.43, 5.89, 29.74], [-3.34, 8.62, 29.74], [-4.32, 6.83, 28.21], [-0.59, 5.01, 28.22], [-3.39, 8.67, 26.65], [-2.5, 5.86, 26.83], [0.55, 6.82, 26.6], [1.24, 4.23, 26.57], [-1.48, 7.45, 25.32], [-3.58, 3.55, 25.1], [-1.85, 5.22, 24.12], [-1.86, 1.79, 24.3], [0.22, 2.33, 47.0], [-3.84, 4.26, 46.58], [-2.41, 1.3, 46.35], [-6.06, 3.12, 46.42], [-3.36, 8.64, 44.77], [-0.57, 0.46, 44.75], [-5.18, 4.99, 44.55], [1.19, 4.02, 44.76], [0.27, 2.27, 43.17], [2.15, 5.88, 43.2], [-4.25, 2.25, 41.72], [-5.16, 4.98, 41.72], [-0.61, 0.43, 41.72], [-3.34, 8.62, 41.72], [-2.43, 1.34, 40.22], [-6.07, 3.16, 40.22], [-1.52, 3.16, 38.72], [-0.61, 0.43, 38.72], [-5.16, 4.98, 38.72], [1.22, 4.07, 38.72], [0.3, 2.25, 37.23], [2.13, 5.89, 37.23], [1.22, 4.07, 35.73], [-5.16, 4.98, 35.73], [-0.61, 0.43, 35.73], [-3.34, 8.62, 35.73], [-2.43, 1.34, 34.23], [-6.07, 3.16, 34.23], [-3.34, 8.62, 32.73], [-0.61, 0.43, 32.73], [-5.16, 4.98, 32.73], [-4.25, 2.25, 32.73], [0.3, 2.25, 31.24], [2.13, 5.89, 31.24], [1.22, 4.07, 29.74], [-5.16, 4.98, 29.74], [-0.61, 0.43, 29.74], [-1.52, 3.16, 29.74], [-2.4, 1.32, 28.31], [-6.05, 3.14, 28.31], [-1.59, 3.19, 26.77], [-0.49, 0.56, 26.83], [-5.15, 4.91, 26.68], [-0.67, 9.29, 26.89], [0.29, 2.39, 25.29], [2.48, 6.37, 24.96], [-5.23, 5.16, 23.91], [-2.06, 9.5, 24.24]], "relaxed_positions_A": [[-3.64, 3.64, 6.76], [-1.82, 5.46, 6.83], [-1.82, 5.46, 9.31], [-3.64, 3.64, 9.31], [-3.64, 3.64, 11.89], [-1.82, 5.46, 11.89], [-1.82, 5.46, 14.46], [-3.64, 3.64, 14.46], [-3.64, 3.64, 17.04], [-1.82, 5.46, 17.04], [-1.79, 5.48, 19.66], [-3.63, 3.61, 19.57], [-3.6, 3.64, 22.04], [-1.77, 5.38, 22.21], [-3.64, 7.28, 6.76], [-1.82, 9.1, 6.83], [-1.82, 9.1, 9.31], [-3.64, 7.28, 9.31], [-3.64, 7.28, 11.89], [-1.82, 9.1, 11.89], [-1.82, 9.1, 14.46], [-3.64, 7.28, 14.46], [-3.64, 7.28, 17.04], [-1.82, 9.1, 17.04], [-1.84, 9.09, 19.63], [-3.59, 7.29, 19.65], [-3.68, 7.35, 22.35], [-1.94, 9.27, 22.37], [3.64, 7.28, 6.76], [-5.46, 5.46, 6.83], [-5.46, 5.46, 9.31], [-0.0, 0.0, 9.31], [0.0, 0.0, 11.89], [-5.46, 5.46, 11.89], [-5.46, 5.46, 14.46], [0.0, 0.0, 14.46], [0.0, 0.0, 17.04], [-5.46, 5.46, 17.04], [-5.44, 5.49, 19.6], [-0.0, 0.02, 19.59], [3.52, 7.32, 22.08], [-5.35, 5.44, 22.06], [-0.0, 3.64, 6.76], [1.82, 5.46, 6.83], [1.82, 5.46, 9.31], [-0.0, 3.64, 9.31], [0.0, 3.64, 11.89], [1.82, 5.46, 11.89], [1.82, 5.46, 14.46], [0.0, 3.64, 14.46], [0.0, 3.64, 17.04], [1.82, 5.46, 17.04], [1.8, 5.44, 19.56], [-0.03, 3.59, 19.63], [0.14, 3.63, 22.27], [1.8, 5.39, 21.89], [-0.0, 7.28, 6.76], [-1.82, 1.82, 6.83], [-1.82, 1.82, 9.31], [-0.0, 7.28, 9.31], [0.0, 7.28, 11.89], [-1.82, 1.82, 11.89], [-1.82, 1.82, 14.46], [0.0, 7.28, 14.46], [0.0, 7.28, 17.04], [-1.82, 1.82, 17.04], [-1.83, 1.81, 19.58], [-0.02, 7.32, 19.66], [0.04, 7.1, 22.43], [-1.87, 1.81, 22.39], [-1.62, 7.81, 47.04], [1.61, 6.09, 46.62], [-4.24, 6.78, 46.39], [-0.61, 4.96, 46.46], [-1.55, 3.19, 44.81], [-2.4, 5.94, 44.79], [0.27, 6.83, 44.59], [-4.29, 2.22, 44.79], [-1.56, 7.74, 43.21], [-3.32, 4.08, 43.24], [1.2, 4.09, 41.76], [0.29, 6.82, 41.76], [-2.44, 5.91, 41.76], [-1.53, 3.18, 41.76], [-4.26, 6.82, 40.26], [-0.62, 5.0, 40.26], [-3.35, 8.64, 38.76], [-2.44, 5.91, 38.76], [0.29, 6.82, 38.76], [-4.26, 2.27, 38.76], [-1.53, 7.73, 37.26], [-3.35, 4.09, 37.26], [-4.26, 2.27, 35.77], [0.29, 6.82, 35.77], [-2.44, 5.91, 35.77], [-1.53, 3.18, 35.77], [-4.26, 6.82, 34.27], [-0.62, 5.0, 34.27], [-1.53, 3.18, 32.77], [-2.44, 5.91, 32.77], [0.29, 6.82, 32.77], [1.2, 4.09, 32.77], [-1.53, 7.73, 31.28], [-3.35, 4.09, 31.28], [-4.26, 2.27, 29.78], [0.29, 6.82, 29.78], [-2.44, 5.91, 29.78], [-3.35, 8.64, 29.78], [-4.33, 6.85, 28.21], [-0.59, 5.03, 28.22], [-3.4, 8.69, 26.67], [-2.49, 5.93, 26.86], [0.55, 6.83, 26.62], [1.22, 4.24, 26.57], [-1.47, 7.46, 25.3], [-3.6, 3.49, 25.08], [-1.86, 5.21, 24.14], [-1.83, 1.77, 24.26], [0.21, 2.35, 47.04], [-3.85, 4.27, 46.62], [-2.42, 1.32, 46.39], [-6.07, 3.14, 46.46], [-3.37, 8.66, 44.81], [-0.58, 0.47, 44.79], [-5.19, 5.01, 44.59], [1.18, 4.04, 44.79], [0.26, 2.28, 43.21], [2.14, 5.9, 43.24], [-4.26, 2.27, 41.76], [-5.17, 5.0, 41.76], [-0.62, 0.45, 41.76], [-3.35, 8.64, 41.76], [-2.44, 1.36, 40.26], [-6.08, 3.18, 40.26], [-1.53, 3.18, 38.76], [-0.62, 0.45, 38.76], [-5.17, 5.0, 38.76], [1.2, 4.09, 38.76], [0.29, 2.27, 37.26], [2.11, 5.91, 37.26], [1.2, 4.09, 35.77], [-5.17, 5.0, 35.77], [-0.62, 0.45, 35.77], [-3.35, 8.64, 35.77], [-2.44, 1.36, 34.27], [-6.08, 3.18, 34.27], [-3.35, 8.64, 32.77], [-0.62, 0.45, 32.77], [-5.17, 5.0, 32.77], [-4.26, 2.27, 32.77], [0.29, 2.27, 31.28], [2.11, 5.91, 31.28], [1.2, 4.09, 29.78], [-5.17, 5.0, 29.78], [-0.62, 0.45, 29.78], [-1.53, 3.18, 29.78], [-2.41, 1.33, 28.33], [-6.06, 3.16, 28.32], [-1.61, 3.2, 26.78], [-0.49, 0.59, 26.84], [-5.13, 4.91, 26.71], [-0.68, 9.29, 26.91], [0.29, 2.41, 25.27], [2.51, 6.43, 24.94], [-5.26, 5.13, 23.9], [-2.09, 9.5, 24.22]], "largest_force_eV_per_A": 0.037}, "notes_on_the_results": {"known_limit": "No atom of LiAlSi moved so far in the joined cell, so that slab may have rearranged differently there, or not at all. Our DFT code often warns that a k-mesh, which is shifted off Γ, lacks the crystal's symmetry. For 107 bulk crystals with that warning, the HSE06 gaps were within 0.1 eV of VASP's. Its effect on the slabs is untested.", "warnings": ["The slab of SrO carries a field, by which its levels are put 0.20 eV lower at the interface than in its middle. The values are less sure for that.", "Alone, the slab of LiAlSi carries a field, by which its bare levels were moved 0.21 eV.", "Alone, the slab of LiAlSi has states deep in its gap, as a face that isn't fully reconstructed does. Its bare levels, the dipole and the work may therefore be far from a real surface's, and so may the line-up where the crystals hardly bond.", "The joined cell has next to no gap in r²SCAN, so the offsets depend on how the states there are filled.", "The joined cell has rearranged, moving an atom of Li in LiAlSi by 2.8 Å, and another search could end elsewhere.", "Alone, the slab of LiAlSi has rearranged, moving an atom of Li by 4.1 Å, much as in the joined cell. Its bare levels are that slab's, and the work is measured against it."]}, "run_times": ["structure search with the learned potential PET-MAD and D3 (166 atoms): 646 s on 16 vCPUs (AMD EPYC).", "r²SCAN+rVV10 potentials and edges of a bulk crystal in our DFT code, 2 runs (2 to 3 atoms): 6 to 9 s each on 16 vCPUs (Intel Xeon).", "HSE06 band edges of a bulk crystal in our DFT code, 2 runs (2 to 3 atoms): 5 to 6 s each on 16 vCPUs (AMD EPYC, Intel Xeon).", "r²SCAN+rVV10 relaxation of a slab in our DFT code (166 atoms): 1,132 s on 16 vCPUs (Intel Xeon).", "r²SCAN+rVV10 single point of a slab in our DFT code (166 atoms): 1,774 s on 16 vCPUs (Intel Xeon).", "r²SCAN+rVV10 relaxation of a slab in our DFT code, 4 runs (70 to 166 atoms): 30 to 808 s each on 16 vCPUs (AMD EPYC, Intel Xeon).", "r²SCAN+rVV10 single point of a slab in our DFT code, 4 runs (70 to 166 atoms): 36 to 343 s each on 16 vCPUs (AMD EPYC, Intel Xeon)."]}